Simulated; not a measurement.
{"series": "Adsorption of ZrCl4 on layered materials", "what_changes": "the material", "about": "These values are gathered from the members' own records, and the series may have further members that aren't given here. A pair of members is compared in the methods that have both. The methods disagree on it if two put it in opposite orders, each by more than any stated margin, and it's otherwise too close to tell if one is within that margin. Signs are counted likewise. A percentage is null where the mean size is within the margin. Agreement between methods doesn't show that they're right.", "quantities": [{"quantity": "adsorption energy, in eV", "methods_and_checks": ["Plane-wave PAW DFT, with one adsorbate in a periodic slab's cell. A learned potential proposed the poses, r²SCAN+rVV10 relaxed the best, and the other functionals took its lowest structure, which they relaxed again on metals and left as it was elsewhere, so another form may be lower in them. Each value is for the lowest structure found in which the adsorbate stays whole, counted from the clean slab and the free adsorbate, and is negative for binding. A member that reacted in every start, or in effect in its lowest structure, is missing. Reactions weren't searched for and no barrier was calculated, so a member with no remark on a lower product may be only metastable too. Members can also differ in their cell, as each one's coverage shows, and unlike surfaces in their slab's thickness and in how fully they're ended."], "members": [{"member": "a free sheet of graphene", "note": "0.8 per nm²; no bond to the surface; its class is unchecked against measurements", "r²SCAN+rVV10": -0.43, "rev-vdW-DF2": -0.4, "RPBE-D3": -0.42}, {"member": "graphite(0001)", "note": "0.8 per nm²; no bond to the surface; its class is unchecked against measurements", "r²SCAN+rVV10": -0.49, "rev-vdW-DF2": -0.44, "RPBE-D3": -0.45}, {"member": "a free monolayer of h-BN", "note": "0.7 per nm²; no bond to the surface; its class is unchecked against measurements", "r²SCAN+rVV10": -0.41, "rev-vdW-DF2": -0.38, "RPBE-D3": -0.4, "HSE06-D3": -0.53, "ωB97M-V": -0.49}, {"member": "a free monolayer of MoS₂", "note": "0.7 per nm²; no bond to the surface; its class is unchecked against measurements", "r²SCAN+rVV10": -0.44, "rev-vdW-DF2": -0.42, "RPBE-D3": -0.49, "HSE06-D3": -0.77, "ωB97M-V": -0.55}, {"member": "a free monolayer of MoSe₂", "note": "0.7 per nm²; no bond to the surface; its class is unchecked against measurements", "r²SCAN+rVV10": -0.46, "rev-vdW-DF2": -0.42, "RPBE-D3": -0.52, "HSE06-D3": -0.82, "ωB97M-V": -0.57}, {"member": "a free monolayer of WS₂", "note": "0.7 per nm²; no bond to the surface; its class is unchecked against measurements", "r²SCAN+rVV10": -0.44, "rev-vdW-DF2": -0.42, "RPBE-D3": -0.52, "HSE06-D3": -0.81, "ωB97M-V": -0.55}, {"member": "a free monolayer of WSe₂", "note": "0.7 per nm²; no bond to the surface; its class is unchecked against measurements", "r²SCAN+rVV10": -0.46, "rev-vdW-DF2": -0.41, "RPBE-D3": -0.54, "HSE06-D3": -0.85, "ωB97M-V": -0.57}], "agreement": {"margin": 0.05, "all methods": {"on_each_member's_sign": {"agree": 7, "disagree": 0}, "on_each_pair's_order": {"agree": 0, "disagree": 0, "too_close_to_tell": 21}}, "rev-vdW-DF2 against r²SCAN+rVV10": {"on_each_member's_sign": {"agree": 7, "disagree": 0}, "on_each_pair's_order": {"agree": 1, "disagree": 0, "too_close_to_tell": 20}, "mean_difference": 0.0343, "mean_absolute_difference_as_percent_of_the_mean_size": 7.7, "mean_absolute_difference_in_changes_between_members_as_percent_of_their_mean_size": null}, "RPBE-D3 against r²SCAN+rVV10": {"on_each_member's_sign": {"agree": 7, "disagree": 0}, "on_each_pair's_order": {"agree": 0, "disagree": 0, "too_close_to_tell": 21}, "mean_difference": -0.03, "mean_absolute_difference_as_percent_of_the_mean_size": 10.5, "mean_absolute_difference_in_changes_between_members_as_percent_of_their_mean_size": null}, "HSE06-D3 against r²SCAN+rVV10": {"on_each_member's_sign": {"agree": 5, "disagree": 0}, "on_each_pair's_order": {"agree": 0, "disagree": 0, "too_close_to_tell": 10}, "mean_difference": -0.314, "mean_absolute_difference_as_percent_of_the_mean_size": 71.0, "mean_absolute_difference_in_changes_between_members_as_percent_of_their_mean_size": null}, "ωB97M-V against r²SCAN+rVV10": {"on_each_member's_sign": {"agree": 5, "disagree": 0}, "on_each_pair's_order": {"agree": 0, "disagree": 0, "too_close_to_tell": 10}, "mean_difference": -0.104, "mean_absolute_difference_as_percent_of_the_mean_size": 23.5, "mean_absolute_difference_in_changes_between_members_as_percent_of_their_mean_size": null}}}]}